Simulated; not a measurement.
{"formula": "CsBiGeCl6", "space_group": "P312", "property": "band gap", "method": {"name": "HSE06, without phonons or spin–orbit coupling, but for the values that name the coupling", "program": "dft", "known_error": "In our tests on 56 compounds of Tl, Pb or Bi, HSE06 without spin–orbit coupling missed the measured gap by 0.5 eV on average, and was usually too wide."}, "notes": ["HSE06's band edges were sought on its k-mesh, at points where the ground state's bands lie at or near their edges, and where its own levels pointed to a narrower gap. So a place that symmetry doesn't fix is usually taken from those bands, and is only rough.", "The change that spin–orbit coupling makes to the gap is from HSE06 made self-consistent with it.", "In our tests on 16 gaps under 4 eV, HSE06 with the coupling was 0.2 eV narrower than measured on average, and it can be 1 eV narrower in an ionic crystal.", "Coordinates of k are in the reciprocal axes of the conventional cell."], "values": {"band_gap_eV": 4.02, "gap_type": "indirect", "valence_top_at": "near k = (0.67, −0.33, 0.33)", "conduction_bottom_at": "A", "least_direct_gap_eV": 4.07, "least_direct_gap_at": "A", "band_gap_with_spin_orbit_eV": 3.21, "gap_type_with_spin_orbit": "indirect, but nearly direct", "least_direct_gap_with_spin_orbit_eV": 3.23}, "structure": {"cell": {"a": 6.964, "c": 7.587}, "sites": [["Cs", "1a", 0, 0, 0], ["Ge", "1d", "1/3", "2/3", 0.5], ["Bi", "1f", "2/3", "1/3", 0.5], ["Cl", "6l", 0.3729, -0.0052, 0.7076]], "relaxed_in": "r²SCAN+rVV10", "starting_structure": "a guess, made by putting other elements into a known structure and scaling its cell"}, "ground_state": {"method": "r²SCAN+rVV10", "program": "dft", "energy_above_hull_meV_per_atom": 69, "band_gap_eV": 3.45, "band_gap_with_spin_orbit_eV": 2.65, "magnetic_order": "none"}, "run_times": {"this_property": ["HSE06 single point with band energies, 2 runs (9 atoms, 3×3×3 k-mesh): 27 s (bands at 5 k-points) and 37 s (bands at 3 k-points) on 16 vCPUs (Intel Xeon).", "HSE06+SOC single point with band energies (9 atoms, 3×3×3 k-mesh, bands at 3 k-points): 6.1 min on 16 vCPUs (Intel Xeon).", "Together these used 1.9 vCPU-hours."]}}